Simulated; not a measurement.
{"subject": "a clean grain boundary", "material": "TiSi2 (C54)", "boundary": "(201) twin boundary", "method": "Plane-wave PAW DFT in our DFT code, at 0 K, without vibrations or spin–orbit coupling. The cell is a periodic bicrystal of 132 atoms, with two equivalent boundaries about 13 Å apart. r²SCAN relaxed its atoms (to 0.01 eV/Å, from a shaken start in place of the program's test for saddles) and its third vector, with the other two held at r²SCAN's bulk lattice. The boundary's energy is the bicrystal's excess over the perfect crystal, on the same k-points in the plane. The work of separation is the energy to part one boundary into two faces in the same repeat, so it has no plastic work and no larger reconstruction. The faces are as the cut leaves them, and may keep part of the boundary. r²SCAN relaxed the faces on a coarser mesh, and their energy is on the bicrystal's. The values in PBEsol and RPBE are single points on r²SCAN's structures, scaled evenly to each method's own bulk volume. The bicrystal's mesh has 48 k-points, a Gaussian smearing of 0.15 eV is extrapolated to none, and the smooth cutoff's middle is 450 eV in r²SCAN, 450 eV in PBEsol and 450 eV in RPBE. The search for lower electronic states was on for these energies.", "search": "Potentials only proposed the structures. 1,962 trials, many with annealing, varied the grains' slide and the boundary's number of atoms, in one coincidence cell alone, at the crystal's own composition. Most ran on the learned potential NEP89, and the learned potential PET-MAD ranked the best. The first two searches, which were independent, ended on the same energy. r²SCAN relaxed 4 candidates, and this is the lowest that ended soundly, or the simplest within 0.003 J/m² plus 0.7% of it. The cut is the weakest that the potential found among 122 flat and wavy ones.", "lab_check": "Our energies of conducting compounds' boundaries have no lab check, as we found no usable measurement.", "our_tests": "These are of samples from all our crystals. Of 62 boundaries searched again, about three times as long and from other seeds, 4 fell by 3 to 5% in energy and no other by over 1%. In 30, grains 1.7 times as thick changed the energy by 1.3% on average (at most 6.5%), and the excess volume by 0.03 Å (10% of its mean). Relaxing 13 again, with no symmetry and the program's own tolerances and test for saddles, left 12 within 0.5%, while one grain of the other transformed. On six, VASP's r²SCAN was within 3% of our DFT code's in the work of separation, and in the energy within 4%, or 0.003 J/m² for a twin of 0.02.", "doubts": ["Its work of separation is an upper bound, as a larger repeat or a further search may find a weaker cut."], "geometry": {"relation": "The upper grain is the lower one turned by 180° about the boundary's normal.", "disorientation_deg": 31, "lower_grain's_directions": {"x": "[010]", "y": "[-102]"}, "r²SCAN_lattice_constants_A": [4.779, 8.228, 8.521], "space_group": "Fddd", "in_series": ["twins by 180° about the boundary's normal"]}, "boundary_energy_J_m2": {"r²SCAN": 1.374, "PBEsol": 1.417, "RPBE": 1.252}, "work_of_separation_J_m2": {"r²SCAN": 2.63, "PBEsol": 3.07, "RPBE": 2.26}, "agreement": "The methods agree on the sign of the boundary's energy, and span 12% of r²SCAN's value. The methods agree on the sign of the work of separation, and span 31% of r²SCAN's value.", "r²SCAN_form": {"about": "A bond joins unlike atoms within 3.47 Å, so any between like atoms go uncounted. An atom is disturbed if its nearest shells, of twelve or more atoms, lie, as a root mean square, over a tenth of the shortest bond from their places in either grain. A hole's radius is the distance from its middle to the nearest nucleus. Counts are for one boundary.", "excess_volume_A3_per_A2": 0.17, "repeat_in_coincidence_cells": 1, "repeat's_area_A2": 72.8, "the_boundary's_plane_is": "a glide plane", "disturbed_atoms_per_nm2": 33.0, "net_bonds_missing_per_nm2": 11.0, "bonds_cut_in_separation_per_nm2": 22.0, "shortest_distances_A": {"bicrystal": {"Si–Si": 2.34, "Si–Ti": 2.4, "Ti–Ti": 2.88}, "bulk": {"Si–Si": 2.52, "Si–Ti": 2.55, "Ti–Ti": 3.19}}, "roomiest_hole's_radius_A": {"bicrystal": 2.06, "bulk": 1.74}}, "r²SCAN_sites": {"about": "The 12 most disturbed of the boundary's unlike sites, and then the bulk's.", "columns": ["element", "height_over_the_boundary_A", "in_each_repeat", "bonds", "shortest_bond_A", "mean_bond_A", "voronoi_volume_A3", "bader_charge_e"], "rows": [["Si", 0.62, 2, 5, 2.42, 2.61, 13.9, -0.86], ["Si", 0.35, 2, 4, 2.49, 2.66, 13.8, -0.56], ["Ti", 0.4, 2, 9, 2.4, 2.61, 13.7, 1.16], ["Si", 0.46, 2, 5, 2.66, 2.77, 15.9, -0.58], ["Si", 1.72, 2, 4, 2.4, 2.56, 14.7, -0.62], ["Ti", 0.73, 2, 10, 2.59, 2.76, 15.8, 1.3], ["Si", 0.83, 2, 5, 2.59, 2.69, 15.4, -0.58], ["Ti", 1.66, 2, 8, 2.42, 2.59, 14.1, 1.16], ["Si", 1.71, 2, 4, 2.49, 2.6, 13.9, -0.57], ["Si", 2.16, 2, 5, 2.48, 2.69, 14.4, -0.67], ["Si", 2.27, 2, 4, 2.44, 2.58, 13.9, -0.57], ["Ti", 2.11, 2, 9, 2.49, 2.63, 14.3, 1.22], ["Ti", "bulk", null, 10, 2.55, 2.67, 14.0, 1.25], ["Si", "bulk", null, 5, 2.55, 2.67, 13.9, -0.62]]}, "r²SCAN_other_forms": [{"repeat_in_coincidence_cells": 1, "boundary_energy_J_m2": 1.46, "excess_volume_A3_per_A2": 0.06}, {"repeat_in_coincidence_cells": 1, "boundary_energy_J_m2": 1.512, "excess_volume_A3_per_A2": 0.18}], "r²SCAN_structure": {"about": "The relaxed bicrystal, in Cartesian Å. One boundary lies at z = 12.82, and the other at about 0.", "cell": [[8.228, 0.0, 0.0], [4.114, 8.85, 0.0], [0.0, 0.0, 25.641]], "atoms": ["Si 2.56 0.66 0.35", "Ti 8.20 0.76 0.40", "Si 7.57 7.25 0.46", "Si 5.59 0.81 0.62", "Ti 10.29 7.12 0.73", "Si 4.79 7.16 0.83", "Ti 4.19 4.73 1.66", "Si 9.80 4.77 1.71", "Si 6.92 4.41 1.72", "Ti 2.03 2.35 2.11", "Si 4.69 2.36 2.16", "Si 7.55 2.19 2.27", "Ti 8.16 8.77 2.57", "Si 5.40 8.81 2.67", "Si 10.94 8.73 2.70", "Ti 6.17 6.44 3.14", "Si 8.89 6.45 3.21", "Si 3.42 6.45 3.25", "Ti 8.28 4.05 3.82", "Si 2.85 4.04 3.87", "Si 5.47 4.07 3.88", "Si 3.37 1.65 4.40", "Ti 6.15 1.65 4.42", "Si 8.96 1.66 4.44", "Si 6.87 8.13 4.96", "Si 9.55 8.15 4.97", "Ti 4.10 8.15 4.98", "Si 7.51 5.77 5.53", "Ti 10.28 5.79 5.55", "Si 4.84 5.79 5.56", "Si 6.91 3.39 6.12", "Ti 4.12 3.40 6.12", "Si 9.58 3.41 6.14", "Si 4.82 1.02 6.68", "Ti 2.05 1.02 6.70", "Si 7.49 1.04 6.70", "Si 5.44 7.48 7.26", "Ti 8.23 7.49 7.27", "Si 11.01 7.51 7.29", "Ti 6.19 5.12 7.84", "Si 8.96 5.13 7.85", "Si 3.42 5.15 7.86", "Si 5.44 2.76 8.38", "Ti 8.24 2.77 8.40", "Si 2.80 2.78 8.42", "Si 0.70 0.35 8.94", "Si 3.32 0.39 8.95", "Ti 6.12 0.37 9.00", "Si 6.87 6.83 9.57", "Si 9.62 6.82 9.61", "Ti 4.11 6.84 9.68", "Si 7.57 4.55 10.12", "Si 4.88 4.47 10.15", "Ti 2.13 4.51 10.25", "Si 6.85 2.24 10.55", "Si 1.48 2.07 10.66", "Ti 4.14 2.07 10.71", "Si 7.48 0.02 11.10", "Si 8.71 8.51 11.11", "Ti 6.10 8.54 11.16", "Si 5.50 6.12 11.99", "Ti 8.23 6.16 12.09", "Si 8.80 3.61 12.20", "Si 10.94 6.02 12.36", "Ti 6.20 3.66 12.42", "Si 3.62 3.77 12.47", "Si 9.79 8.19 13.17", "Ti 4.14 8.09 13.22", "Si 4.77 1.60 13.29", "Si 6.75 8.04 13.44", "Ti 2.05 1.73 13.55", "Si 7.55 1.69 13.65", "Ti 8.15 4.12 14.48", "Si 2.54 4.08 14.53", "Si 5.42 4.44 14.54", "Ti 10.31 6.50 14.93", "Si 7.65 6.49 14.98", "Si 4.79 6.66 15.09", "Ti 4.18 0.08 15.39", "Si 6.94 0.04 15.49", "Si 1.40 0.12 15.52", "Ti 6.17 2.41 15.96", "Si 3.45 2.40 16.03", "Si 8.92 2.40 16.07", "Ti 4.06 4.80 16.64", "Si 9.49 4.81 16.69", "Si 6.87 4.78 16.70", "Si 8.98 7.21 17.22", "Ti 6.19 7.20 17.24", "Si 3.38 7.19 17.26", "Si 5.48 0.72 17.78", "Si 2.79 0.70 17.79", "Ti 8.25 0.70 17.80", "Si 4.84 3.08 18.35", "Ti 2.06 3.06 18.37", "Si 7.50 3.06 18.38", "Si 5.43 5.46 18.94", "Ti 8.22 5.45 18.94", "Si 2.77 5.44 18.96", "Si 7.52 7.83 19.50", "Ti 10.29 7.83 19.52", "Si 4.85 7.81 19.52", "Si 6.90 1.37 20.08", "Ti 4.11 1.37 20.09", "Si 1.34 1.34 20.11", "Ti 6.15 3.73 20.66", "Si 3.38 3.72 20.67", "Si 8.92 3.70 20.68", "Si 6.90 6.09 21.20", "Ti 4.10 6.08 21.22", "Si 9.54 6.07 21.24", "Si 11.64 8.50 21.76", "Si 9.02 8.46 21.77", "Ti 6.22 8.48 21.82", "Si 5.48 2.02 22.39", "Si 2.72 2.03 22.43", "Ti 8.23 2.01 22.50", "Si 4.77 4.30 22.94", "Si 7.46 4.38 22.97", "Ti 10.22 4.34 23.07", "Si 5.49 6.61 23.37", "Si 10.86 6.78 23.48", "Ti 8.20 6.78 23.53", "Si 4.87 8.83 23.92", "Si 3.63 0.34 23.93", "Ti 6.24 0.31 23.99", "Si 6.85 2.73 24.81", "Ti 4.12 2.69 24.91", "Si 3.54 5.24 25.02", "Si 1.40 2.83 25.18", "Ti 6.15 5.19 25.24", "Si 8.73 5.08 25.29"]}, "run_times": ["search for the boundary's low forms, on the learned potential NEP89 (in LAMMPS) and the learned potential PET-MAD, 2 runs: 917 to 1,267 s each on 16 vCPUs (AMD EPYC, Intel Xeon).", "r²SCAN relaxation of the bulk, in our DFT code (6 atoms): 95 s on 16 vCPUs (AMD EPYC).", "r²SCAN relaxation of one form of the boundary, with single points of it and of the perfect crystal, in our DFT code, 2 runs (132 to 138 atoms): 182 to 414 s each on 32 vCPUs (AMD EPYC).", "r²SCAN relaxation of one form of the boundary, with single points of it and of the perfect crystal, in our DFT code, 2 runs (126 atoms): 523 to 652 s each on 16 vCPUs (AMD EPYC, Intel Xeon).", "r²SCAN single points of the bicrystal and the perfect crystal, in our DFT code, 3 runs (126 to 138 atoms): 444 to 743 s each on 32 vCPUs (AMD EPYC).", "search for the weakest cut, on the learned potential PET-MAD (132 atoms): 92 s on 16 vCPUs (Intel Xeon).", "r²SCAN relaxation and single point of the cleaved cell, in our DFT code (132 atoms): 692 s on 32 vCPUs (AMD EPYC).", "PBEsol relaxation of the bulk, in our DFT code (6 atoms): 78 s on 16 vCPUs (AMD EPYC).", "PBEsol single points of the bicrystal and the perfect crystal, in our DFT code (132 atoms): 222 s on 32 vCPUs (Intel Xeon).", "PBEsol single point of the cleaved cell, in our DFT code (132 atoms): 249 s on 32 vCPUs (AMD EPYC).", "RPBE relaxation of the bulk, in our DFT code (6 atoms): 65 s on 16 vCPUs (AMD EPYC).", "RPBE single points of the bicrystal and the perfect crystal, in our DFT code (132 atoms): 194 s on 32 vCPUs (Intel Xeon).", "RPBE single point of the cleaved cell, in our DFT code (132 atoms): 308 s on 32 vCPUs (AMD EPYC)."]}